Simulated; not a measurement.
{"subject": "Segregation of Ga to the Σ9 (221)[1-10] symmetric tilt boundary of Ag (fcc)", "series": ["Guests at the Σ9 (221)[1-10] symmetric tilt boundary of Ag (fcc), in which the guest changes", "Ga at the grain boundaries of Ag (fcc), in which the boundary changes", "Ga at the Σ9 (221)[1-10] symmetric tilt boundary of fcc metals, in which the host changes"], "method": "Plane-wave PAW r²SCAN, at a cutoff of 420 eV, with no spin–orbit coupling, zero-point energy or entropy. The periodic cell has 120 sites and one guest for every 0.76 nm² of the boundary, 8.7 Å from its images. Its size is fixed, and its second boundary, whose atoms are held, is 14.0 Å away. The learned potential PET-MAD proposed forms at the boundary from 21 starts. r²SCAN relaxed 7 of those forms, mostly the likeliest to be lowest. The perfect crystal, in a cell of 108 sites, was searched likewise. The starts had the guest both on sites and in holes, and an atom that it replaces goes to the perfect crystal. A guest beside a vacancy wasn't tried, and a large one may lie lower there. Relaxations ran to 0.015 eV/Å, looser than the program's default, on 5 k-points with a Gaussian smearing of 0.25 eV. Each energy is a single point on 28 k-points, at a smearing of 0.15 eV, with a search for lower electronic states, extrapolated to no smearing. In those the program solves a few k-points and interpolates to the rest, which isn't its default, and the search's trials take a coarser mesh. The other cells' meshes are about as dense. The other methods are such single points on r²SCAN's lowest structures, scaled to their own volume of Ag: PBEsol (330 eV, lengths × 0.9869) and RPBE (330 eV, lengths × 1.0255). Neighbours are an element's atoms up to 1.25 times as far as its nearest. A segregation energy is a form's energy less that of the guest's lowest form in the perfect crystal, so a negative one means that the boundary binds it. Whether the guest would dissolve or precipitate isn't tested.", "known_errors": "In our tests on 14 cases in metals, twice the area moved the lowest segregation energy by 0.04 eV on average (6% of the mean size, and at most 0.20 eV), and the change in the work of separation by 0.05 eV on average (5% of the mean size, and at most 0.39 eV). Harder searches on other potentials found a form over 0.05 eV lower, in the bulk or at the boundary, in none of 40 random cases, and on the faces in 1 of 40.", "lab_check": "This sort missed its lab check, of segregation energies in metals. Differences between guests' enthalpies in one metal were off by 0.43 eV, or 139% of their measured size. The median of three of our higher-energy boundaries stood for a polycrystal. Ours is the lowest site's energy at 0 K, while a measurement is made hot, and averages over many sites.", "clean_boundary": {"method": "r²SCAN", "crystal": "fcc", "sigma": 9, "disorientation_deg": 38.94, "energy_J_m2": 0.464, "excess_volume_A": 0.3, "work_of_separation_J_m2": 1.58, "roomiest_hole_radius_A": 2.25, "roomiest_hole_radius_in_the_bulk_A": 2.05, "repeat_in_coincidence_cells": 1, "found_by": "A search of 3,319 trials on interatomic potentials, ranked by the learned PET-MAD, varied the grains' slide, the boundary's number of atoms and its repeat, at the crystal's composition. r²SCAN relaxed the lowest candidates, and this is the lowest of those that ended soundly, or the simplest that ties with it."}, "in_the_perfect_crystal": [{"form": "in place of Ag", "r²SCAN": {"site_without_the_guest": {"neighbours": "12 Ag at a mean 2.90 Å", "Voronoi_volume_A3": 17.3}, "guest_to_neighbours_A": {"Ag": [2.88, 2.88, 2.88, 2.88, 2.88, 2.88, 2.88, 2.89, 2.89, 2.89, 2.89, 2.89]}, "guest_Voronoi_volume_A3": 17.0, "largest_move_of_the_host_A": 0.02, "guest_Bader_charge_e": 0.25}}], "at_the_boundary": [{"form": "in place of Ag, 0.6 Å from the plane", "such_places_per_nm2": 7.91, "r²SCAN": {"site_without_the_guest": {"neighbours": "10 Ag at a mean 2.84 Å", "Voronoi_volume_A3": 17.9}, "guest_to_neighbours_A": {"Ag": [2.63, 2.74, 2.75, 2.75, 2.81, 2.81, 2.82, 2.82, 2.91, 2.92]}, "guest_Voronoi_volume_A3": 16.8, "largest_move_of_the_host_A": 0.14, "guest_Bader_charge_e": 0.27, "segregation_energy_eV": -0.2}}, {"form": "in place of Ag, 1.2 Å from the plane (the roomiest site)", "such_places_per_nm2": 7.91, "r²SCAN": {"site_without_the_guest": {"neighbours": "10 Ag at a mean 2.87 Å", "Voronoi_volume_A3": 18.8}, "guest_to_neighbours_A": {"Ag": [2.63, 2.76, 2.77, 2.79, 2.81, 2.82, 2.9, 2.9, 2.92, 2.92]}, "guest_Voronoi_volume_A3": 17.8, "largest_move_of_the_host_A": 0.21, "guest_Bader_charge_e": 0.29, "segregation_energy_eV": -0.08}}, {"form": "in place of Ag, 2.5 Å from the plane", "such_places_per_nm2": 7.91, "r²SCAN": {"site_without_the_guest": {"neighbours": "11 Ag at a mean 2.89 Å", "Voronoi_volume_A3": 18.2}, "guest_to_neighbours_A": {"Ag": [2.8, 2.81, 2.82, 2.82, 2.84, 2.84, 2.9, 2.9, 2.92, 2.93, 2.93]}, "guest_Voronoi_volume_A3": 17.7, "largest_move_of_the_host_A": 0.1, "guest_Bader_charge_e": 0.26, "segregation_energy_eV": -0.04}}, {"form": "in place of Ag, 1.8 Å from the plane", "such_places_per_nm2": 7.91, "r²SCAN": {"site_without_the_guest": {"neighbours": "12 Ag at a mean 2.96 Å", "Voronoi_volume_A3": 18.3}, "guest_to_neighbours_A": {"Ag": [2.79, 2.8, 2.82, 2.83, 2.9, 2.9, 2.9, 2.91, 2.91, 2.93, 2.93]}, "guest_Voronoi_volume_A3": 17.8, "largest_move_of_the_host_A": 0.1, "guest_Bader_charge_e": 0.25, "segregation_energy_eV": -0.03}}, {"form": "in place of Ag, 3.3 Å from the plane (the tightest site)", "such_places_per_nm2": 7.91, "r²SCAN": {"site_without_the_guest": {"neighbours": "12 Ag at a mean 2.90 Å", "Voronoi_volume_A3": 17.2}, "guest_to_neighbours_A": {"Ag": [2.78, 2.82, 2.86, 2.87, 2.88, 2.89, 2.89, 2.9, 2.9, 2.91, 2.92, 2.92]}, "guest_Voronoi_volume_A3": 16.9, "largest_move_of_the_host_A": 0.04, "guest_Bader_charge_e": 0.26, "segregation_energy_eV": 0.04}}, {"form": "in place of Ag, 3.9 Å from the plane", "such_places_per_nm2": 7.91, "r²SCAN": {"site_without_the_guest": {"neighbours": "12 Ag at a mean 2.91 Å", "Voronoi_volume_A3": 17.4}, "guest_to_neighbours_A": {"Ag": [2.81, 2.86, 2.86, 2.86, 2.88, 2.89, 2.89, 2.9, 2.9, 2.91, 2.97, 2.97]}, "guest_Voronoi_volume_A3": 17.1, "largest_move_of_the_host_A": 0.07, "guest_Bader_charge_e": 0.26, "segregation_energy_eV": 0.06}}], "lowest_form": {"segregation_energy_eV": {"r²SCAN": -0.2, "PBEsol": -0.25, "RPBE": -0.15}, "agreement": "The methods agree on the sign. In r²SCAN, PBEsol and RPBE the boundary binds the guest. They span 0.10 eV, or 40% of the largest."}, "cohesion": {"method": "The cell is parted at the weakest cut that was found for the clean boundary (others may be as weak) by 13 Å of vacuum, with a dipole correction, and relaxed. The change in the work of separation is the guest's energy on the faces less that in its lowest form at the boundary (Rice and Wang's measure), so a positive one strengthens it and a negative one embrittles it. This is ideal brittle parting, with no plasticity, and it matters only as far as the guest gathers there. r²SCAN relaxed 5 of the potential's forms on the faces.", "lab_check": "This sort passed its lab check, of the sign of a guest's effect on cohesion in metals. Most of those measurements are loose, and the size of the change is unchecked.", "with_the_guest_in_its_lowest_form_on_or_just_under_either_face": {"form": "in place of Ag, 0.2 Å beneath the outermost plane of a face", "r²SCAN": {"site_without_the_guest": {"neighbours": "7 Ag at a mean 2.85 Å"}, "guest_to_neighbours_A": {"Ag": [2.72, 2.75, 2.75, 2.75, 2.75, 2.88, 2.89]}, "largest_move_of_the_host_A": 0.1, "guest_Bader_charge_e": 0.22, "change_in_work_function_eV": 0.08, "segregation_energy_eV": -0.18}, "change_in_work_of_separation_eV_per_guest": {"r²SCAN": 0.02, "PBEsol": 0.05, "RPBE": 0.09}, "at_this_coverage": {"r²SCAN": {"J_m2": 0.0, "percent_of_the_clean_work": 0.3}}, "agreement": "In RPBE it raises the work of separation of the boundary. In r²SCAN and PBEsol the value is within 0.05 eV of zero. They span 0.07 eV, or 78% of the largest."}, "with_the_guest_left_where_that_cut_finds_it": "the same form"}, "structure": {"about": "The lowest form at the boundary, relaxed in r²SCAN, in Å, from the guest outwards. The boundary is normal to z.", "cell": [[8.708, 0.0, 0.0], [0.0, 8.708, 0.0], [0.0, 0.0, 27.977]], "atoms": "Ga 0.00 0.00 0.00; Ag 0.01 1.98 1.73; Ag 1.43 -2.27 -0.53; Ag -1.45 -2.27 -0.53; Ag 0.00 -0.85 -2.61; Ag 1.43 1.57 -1.84; Ag -1.44 1.57 -1.84; Ag -1.44 -0.48 2.38; Ag 1.44 -0.47 2.38; Ag 2.91 0.06 0.01; Ag -2.92 0.06 0.01; Ag -2.91 2.04 1.87; Ag 2.92 2.04 1.87; Ag 2.91 -0.86 -2.65; Ag -2.91 -0.86 -2.65; Ag 0.00 3.96 -1.16; Ag 0.00 -2.82 3.18; Ag 0.01 1.00 4.49; Ag -1.45 -4.33 1.25; Ag 1.46 -4.34 1.25; Ag -1.45 -3.31 -3.25; Ag 1.45 -3.31 -3.25; Ag -1.45 0.59 -4.65; Ag 1.45 0.59 -4.65; Ag 0.00 2.99 -3.93; Ag 4.34 -2.30 -0.58; Ag 4.35 1.58 -1.90; Ag -4.35 -0.46 2.43; Ag 2.90 3.94 -1.16; Ag -2.90 3.94 -1.16; Ag -2.89 -2.81 3.17; Ag 2.90 -2.81 3.17; Ag -1.43 3.45 3.91; Ag 1.45 3.45 3.91; Ag -2.89 1.00 4.53; Ag 2.91 1.00 4.53; Ag -1.44 -1.39 5.20; Ag 1.46 -1.39 5.20; Ag 0.00 -1.85 -5.30; Ag 2.89 2.98 -3.93; Ag -2.90 2.98 -3.92; Ag -4.35 -4.32 1.25; Ag -2.90 -1.86 -5.32; Ag 2.90 -1.86 -5.32; Ag 4.35 -3.32 -3.26; Ag 4.35 0.59 -4.67; Ag -4.35 3.47 3.93; Ag -4.35 -1.40 5.22; Ag 0.00 2.03 -6.70; Ag 0.01 -3.80 5.94; Ag -1.44 2.47 6.59; Ag 1.46 2.47 6.59; Ag 0.01 0.05 7.26; Ag -1.45 -4.28 -5.98; Ag 1.45 -4.28 -5.99; Ag -1.45 -0.40 -7.37; Ag 1.45 -0.40 -7.38; Ag -2.90 2.03 -6.70; Ag 2.90 2.03 -6.70; Ag -2.89 -3.80 5.94; Ag 2.91 -3.80 5.94; Ag -2.90 0.04 7.27; Ag 2.91 0.04 7.27; Ag -4.35 2.47 6.60; Ag -1.44 -2.35 7.98; Ag 1.46 -2.35 7.98; Ag 0.01 -2.84 -8.02; Ag 4.35 -4.29 -5.99; Ag -4.35 -0.40 -7.38; Ag -2.90 -2.85 -8.03; Ag 2.91 -2.85 -8.03; Ag -4.35 -2.35 7.98; Ag 0.01 1.06 -9.44; Ag 0.01 3.93 8.65; Ag -1.44 3.46 -8.76; Ag 1.46 3.46 -8.76; Ag -1.44 1.49 9.31; Ag 1.46 1.49 9.31; Ag -2.89 1.05 -9.44; Ag 2.91 1.06 -9.44; Ag -2.89 3.93 8.65; Ag 2.91 3.93 8.65; Ag 0.01 -0.91 10.04; Ag -1.44 -1.40 -10.05; Ag 1.46 -1.40 -10.06; Ag -4.35 3.46 -8.76; Ag -4.34 1.49 9.31; Ag -2.89 -0.91 10.04; Ag 2.91 -0.91 10.04; Ag -4.34 -1.40 -10.06; Ag -1.44 -3.31 10.72; Ag 1.46 -3.31 10.72; Ag 0.01 -3.83 -10.81; Ag 0.01 2.94 11.33; Ag -2.89 -3.84 -10.81; Ag 2.92 -3.84 -10.81; Ag -1.44 2.51 -11.55; Ag 1.47 2.51 -11.55; Ag -4.34 -3.31 10.72; Ag -2.89 2.94 11.34; Ag 2.91 2.94 11.33; Ag 0.02 0.03 -12.13; Ag -1.44 0.51 12.09; Ag 1.47 0.51 12.09; Ag -2.89 0.03 -12.13; Ag 2.92 0.03 -12.13; Ag -4.34 2.51 -11.55; Ag -4.34 0.51 12.09; Ag 0.02 -1.84 12.83; Ag -1.44 -2.32 -12.73; Ag 1.47 -2.32 -12.73; Ag -2.89 -1.84 12.83; Ag 2.92 -1.84 12.83; Ag -4.34 -2.32 -12.73; Ag 0.02 2.04 -13.97; Ag -1.44 -4.32 13.41; Ag 1.47 -4.32 13.41; Ag -2.89 2.04 -13.97; Ag 2.92 2.04 -13.97; Ag -4.34 -4.32 13.41"}, "run_times": ["relaxations with the learned potential PET-MAD, which propose the guest's sites, 3 runs (108 to 120 atoms): 112 to 153 s each on 16 vCPUs (AMD EPYC).", "r²SCAN relaxation, 14 runs (108 to 121 atoms): 103 to 246 s each on 8 vCPUs (AMD EPYC).", "r²SCAN single point, with a search for lower electronic states, in the DFT code, 8 runs (108 to 120 atoms): 31 to 53 s each on one H200.", "r²SCAN single point, with a search for lower electronic states, in the DFT code, 4 runs (108 to 120 atoms): 34 to 49 s each on one H100.", "PBEsol stresses of the perfect crystal, for its lattice, in the DFT code (1 atoms): 7 s on 16 vCPUs (AMD EPYC).", "PBEsol single point, with a search for lower electronic states, in the DFT code, 2 runs (108 to 120 atoms): 24 to 25 s each on one H100.", "PBEsol single point, with a search for lower electronic states, in the DFT code, 4 runs (108 to 120 atoms): 17 to 23 s each on one H200.", "RPBE stresses of the perfect crystal, for its lattice, in the DFT code (1 atoms): 5 s on 16 vCPUs (AMD EPYC).", "RPBE single point, with a search for lower electronic states, in the DFT code, 2 runs (108 to 120 atoms): 18 to 23 s each on one H100.", "RPBE single point, with a search for lower electronic states, in the DFT code, 4 runs (108 to 120 atoms): 14 to 24 s each on one H200.", "r²SCAN relaxation, 4 runs (120 to 121 atoms): 9 to 12 s each on one H200.", "r²SCAN relaxation, 2 runs (120 atoms): 12 s each on one H100."]}